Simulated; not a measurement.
{"title": "Diffusion of Al through Ta₅N₆, as an interstitial", "series": ["Al in conducting nitrides, between the sites", "Guests in Ta₅N₆, between the sites"], "method": "Plane-wave PAW DFT in our DFT code, in a neutral periodic cell of the ideal crystal, of fixed size, at 0 K, with no zero-point energy or spin–orbit coupling. The learned potentials PET-MAD-S 1.6 and PET-OMat-S 1.0 proposed starting structures, and give none of the values. r²SCAN relaxed them with quicker settings: a 2×2×1 k-mesh, a smearing of 0.2 eV, coarser grids, larger cores for a host's late metals, and plane waves that fade out around 390 eV. r²SCAN's energies are single points at those structures, on a 7×7×3 mesh (interpolated from a coarser one) with that cutoff at 510 eV and a search for lower electronic and magnetic states, and are extrapolated from a smearing of 0.1 eV to none. PBEsol, RPBE and optB86b-vdW gave single points on the coarse mesh, with spin only where r²SCAN has moments and with those structures stretched to each one's own lattice, and take r²SCAN's correction for the mesh. HSE06 did likewise at r²SCAN's lattice, for r²SCAN's lowest form and highest saddle alone, though a hybrid on so coarse a mesh is unreliable in a conductor. Tantalum has 13 valence electrons.", "search": "As the barrier was high, each potential led a search of its own. In the one that is kept, the potential found 87 forms and tried 407 paths between them. Over both, r²SCAN made 60 relaxations, screened the saddles that could matter by single points, and made 25 climbing-image elastic bands, from bent starts. No saddle's vibrations were calculated. The search lets the guest push out a host atom that stays near, but adds no other defect to the ideal crystal. This is diffusion through the perfect lattice, while in a real film grain boundaries are often much faster.", "definitions": "The migration barrier is the highest saddle of the lowest path found on which the guest can travel without end, over the defect's lowest form. The highest saddle over the guest's own element is the solution energy plus the barrier. The guest comes from face-centred cubic Al. A relaxation volume is by how much the defect would swell the crystal at a fixed shape (which the bulk modulus also assumes), and directions are on the conventional cell's three axes.", "known_errors": "Interstitials' barriers in compounds haven't been checked against measurements. In tests, a final mesh 1.6 times as dense moved 9 barriers by 0.01 eV on average (0.4% of their size, and 0.03 eV at most), and 21 vacancies' formation energies by 0.03 eV on average (1.4% of their size, and 0.13 eV at most). Cells of twice the size moved 14 barriers by 0.09 eV on average (3.0% of their size, and 0.39 eV at most), and 12 vacancies' formation energies by 0.07 eV on average (2.3% of their size, and 0.29 eV at most). VASP in our DFT code's place moved 7 barriers by 0.01 eV on average (0.3% of their size, and 0.02 eV at most), and 4 vacancies' formation energies by 0.01 eV on average (0.3% of their size, and 0.02 eV at most). The search can miss a lower path or form. Of 53 routes that a test searched again, twice as hard and with other potentials, 4 ended with a saddle or a resting form over 0.1 eV lower, and 2 with one that much higher, by up to 23% of the barrier. ", "host": {"name": "Ta₅N₆", "structure": "Nb₅N₆ type, with ordered metal vacancies", "space_group": "P6_3/mcm (193)", "r²SCAN lattice constants, Å": [5.186, 5.186, 10.42], "r²SCAN bulk modulus, GPa": 306, "supercell": "176 sites, at least 10.37 Å from their images", "formation energy, eV per atom": {"r²SCAN": -1.3, "PBEsol": -1.31, "RPBE": -0.93, "optB86b-vdW": -1.3}, "r²SCAN mean Bader charges, e": {"Ta": 2.05, "N": -1.71}}, "values": {"migration barrier, eV": {"r²SCAN": 3.58, "PBEsol": 3.75, "RPBE": 3.37, "optB86b-vdW": 3.57, "HSE06": 3.58}, "solution energy, eV": {"r²SCAN": 0.84, "PBEsol": 0.61, "RPBE": 1.14, "optB86b-vdW": 0.56}, "highest saddle over the guest's own element, eV": {"r²SCAN": 4.42, "PBEsol": 4.36, "RPBE": 4.52, "optB86b-vdW": 4.13}, "directions": "That barrier is for travel within the (0 0 1) plane or any equivalent."}, "rates": {"about": "Each is log₁₀ of a rate in s⁻¹, as ν exp(−E/kT) with that functional's energy. ν is 3.3 THz, the frequency in a sine-shaped well of the limiting hop's r²SCAN height, length and mass. That leaves out the entropy and the number of equivalent hops, which can add two or more decades, and an error of 0.1 eV is 0.75 decades at 400 °C.", "one interstitial's passages over the highest saddle": {"100 °C": {"r²SCAN": -35.9, "PBEsol": -38.1, "RPBE": -33.1, "optB86b-vdW": -35.7}, "400 °C": {"r²SCAN": -14.3, "PBEsol": -15.5, "RPBE": -12.7, "optB86b-vdW": -14.2}, "800 °C": {"r²SCAN": -4.3, "PBEsol": -5.1, "RPBE": -3.3, "optB86b-vdW": -4.2}}}, "the lowest form, in r²SCAN": {"form": "The guest lies off the sites, 2.18 Å from the nearest.", "guest's nearest atoms' distances, Å": {"N": [2.04, 2.04, 2.04, 2.04, 2.05, 2.05]}, "guest's Bader charge, e": 2.52, "guest's Bader volume, Å³": 3.4, "guest's moment, μB": 0.0, "relaxation volume, Å³": 2.7, "atoms around the guest (x y z from it, Å)": "N -1.66 0.00 -1.18; N 1.66 0.00 1.18; N 0.83 -1.44 -1.18; N -0.83 1.44 1.18; N -0.83 -1.44 1.19; N 0.83 1.45 -1.19; Ta 0.00 3.12 0.00; Ta 0.00 -3.12 0.00; Ta 2.71 1.56 0.00; Ta -2.71 -1.56 0.00; Ta -1.69 0.01 2.64; Ta 1.69 -0.01 -2.64; Ta 0.85 -1.46 2.64; Ta -0.85 1.46 -2.64; Ta -0.85 -1.47 -2.64; Ta 0.85 1.47 2.64; Ta 2.73 -1.57 0.00; Ta -2.73 1.58 0.00"}, "the highest saddle, in r²SCAN": {"on a hop in which": "an atom of Ta moves 2.54 Å", "guest's nearest atoms' distances, Å": {"N": [1.97, 1.98, 2.05, 2.09, 2.16, 2.2]}, "guest's Bader charge, e": 2.53, "guest's Bader volume, Å³": 3.5, "guest's moment, μB": 0.0, "relaxation volume, Å³": 7.1, "atoms around the guest (x y z from it, Å)": "N 0.69 1.35 1.26; N 1.54 -0.14 -1.24; N -0.97 1.35 -1.19; N 0.71 -1.58 1.18; N -1.79 -0.09 1.20; N -0.96 -1.57 -1.21; Ta 2.55 -1.56 0.01; Ta -0.11 3.01 0.03; Ta 0.74 1.36 -2.64; Ta 1.61 -0.09 2.63; Ta -0.96 1.35 2.65; Ta -2.72 -1.61 0.00; Ta 0.72 -1.57 -2.65; Ta -0.94 -1.58 2.64; Ta -1.81 -0.09 -2.66; Ta -2.90 1.59 -0.06; Ta -0.04 -3.35 0.07"}, "path": {"about": "Energies here are r²SCAN's with the quicker settings, over form A, which is the lowest with the final ones. These hops can be repeated without end in this periodic cell, if perhaps not in an endless crystal, and each round advances the guest by 7.78 Å along [1 1 0] on average.", "forms": {"A": {"energy, eV": 0.0, "form": "The guest lies off the sites, 2.18 Å from the nearest."}, "B": {"energy, eV": 1.05, "form": "The guest is on a site of Ta, 0.04 Å from its centre. Empty or shared site: Ta (3.0 Å from the guest). An atom of Ta (3.0 Å from the guest) lies off the sites, 2.1 Å from an atom of N. An atom of Ta (3.1 Å from the guest) lies off the sites, 2.11 Å from an atom of N."}, "C": {"energy, eV": 1.69, "form": "The guest lies off the sites, 2.05 Å from the nearest. Empty or shared sites: Ta (2.8 Å from the guest), Ta (5.8 Å from the guest). An atom of Ta (4.8 Å from the guest) lies off the sites, 1.97 Å from an atom of N. An atom of Ta (4.9 Å from the guest) lies off the sites, 1.94 Å from an atom of N."}, "D": {"energy, eV": 1.1, "form": "The guest lies off the sites, 2.15 Å from the nearest. Empty or shared site: Ta (5.9 Å from the guest). An atom of Ta (5.2 Å from the guest) lies off the sites, 2.19 Å from an atom of N."}}, "hops": [{"from": "B", "to": "C", "in which": "the guest moves 2.87 Å", "top, eV": 3.3}, {"from": "C", "to": "D", "in which": "an atom of Ta moves 2.54 Å", "top, eV": 3.69}, {"from": "D", "to": "C", "in which": "an atom of Ta moves 2.54 Å", "top, eV": 3.69}, {"from": "C", "to": "B", "in which": "the guest moves 2.87 Å", "top, eV": 3.3}, {"from": "B", "to": "B", "in which": "the guest moves 2.92 Å", "top, eV": 3.2}]}, "notes_on_the_results": {"doubts": ["In r²SCAN this ideal crystal would gain by forming vacancies at any chemical potentials, so a real one probably differs from it, and nothing is given for an equilibrium."]}, "run_times": ["r²SCAN relaxation of the perfect supercell, in our DFT code (176 atoms): 78 s on 16 vCPUs (AMD EPYC).", "r²SCAN single points at the full cutoff, on the fine mesh with a search for lower electronic states, and on the coarse mesh, in our DFT code, 5 runs (176 to 177 atoms): 614 to 1,578 s each on 32 vCPUs (AMD EPYC, Intel Xeon).", "single points in PBEsol, RPBE, optB86b-vdW, in our DFT code, 2 runs (176 to 177 atoms): 136 to 933 s each on 8 vCPUs (AMD EPYC, Intel Xeon).", "relaxations of a reference crystal or molecule in each functional, in our DFT code, 8 runs (1 to 22 atoms): 5 to 45 s each on 8 vCPUs (AMD EPYC, Intel Xeon).", "a search for forms and paths with the learned potential PET-MAD-S 1.6, which only proposes structures (177 atoms): 7,898 s on 8 vCPUs (AMD EPYC).", "a stretch of the search for the lowest path, which is many r²SCAN relaxations and elastic bands, in our DFT code, 13 runs (177 atoms): 5 to 6,987 s each on 16 vCPUs (AMD EPYC, Intel Xeon, Intel Xeon 6975P-C).", "a search for forms and paths with the learned potential PET-OMat-S 1.0, which only proposes structures (177 atoms): 11,115 s on 8 vCPUs (AMD EPYC).", "single points in HSE06, in our DFT code (177 atoms): 59 s on one H100."]}